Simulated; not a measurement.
{"series": "Adsorption of BMe3 on α-Al₂O₃(0001)", "what_changes": "how the surface is ended", "about": "These values are gathered from the members' own records, and the series may have further members that aren't given here. A pair of members is compared in the methods that have both. The methods disagree on it if two put it in opposite orders, each by more than any stated margin, and it's otherwise too close to tell if one is within that margin. Signs are counted likewise. A percentage is null where the mean size is within the margin. Agreement between methods doesn't show that they're right.", "quantities": [{"quantity": "adsorption energy, in eV", "methods_and_checks": ["Plane-wave PAW DFT, with one adsorbate in a periodic slab's cell. A learned potential proposed the poses, r²SCAN+rVV10 relaxed the best, and the other functionals took its lowest structure, which they relaxed again on metals and left as it was elsewhere, so another form may be lower in them. Each value is for the lowest structure found in which the adsorbate stays whole, counted from the clean slab and the free adsorbate, and is negative for binding. A member that reacted in every start, or in effect in its lowest structure, is missing. Reactions weren't searched for and no barrier was calculated, so a member with no remark on a lower product may be only metastable too. Members can also differ in their cell, as each one's coverage shows, and unlike surfaces in their slab's thickness and in how fully they're ended."], "members": [{"member": "bare α-Al₂O₃(0001)", "note": "0.7 per nm²; C bonded to the surface's Al at 2.13 Å; its class is unchecked against measurements", "r²SCAN+rVV10": -0.92, "rev-vdW-DF2": -0.78, "RPBE-D3": -0.75, "HSE06-D3": -0.97, "ωB97M-V": -0.94}, {"member": "fluorinated α-Al₂O₃(0001), with 15.3 bridging F per nm²", "note": "0.7 per nm²; no bond to the surface; its class is unchecked against measurements", "r²SCAN+rVV10": -0.31, "rev-vdW-DF2": -0.28, "RPBE-D3": -0.32, "HSE06-D3": -0.37, "ωB97M-V": -0.34}, {"member": "hydroxylated α-Al₂O₃(0001), with 15.3 bridging OH per nm²", "note": "0.7 per nm²; B bonded to the surface's O at 1.70 Å; its class is unchecked against measurements", "r²SCAN+rVV10": -0.55, "rev-vdW-DF2": -0.49, "RPBE-D3": -0.51, "HSE06-D3": -0.6, "ωB97M-V": -0.6}], "agreement": {"margin": 0.05, "all methods": {"on_each_member's_sign": {"agree": 3, "disagree": 0}, "on_each_pair's_order": {"agree": 3, "disagree": 0}}, "rev-vdW-DF2 against r²SCAN+rVV10": {"on_each_member's_sign": {"agree": 3, "disagree": 0}, "on_each_pair's_order": {"agree": 3, "disagree": 0}, "mean_difference": 0.0767, "mean_absolute_difference_as_percent_of_the_mean_size": 12.9, "mean_absolute_difference_in_changes_between_members_as_percent_of_their_mean_size": 18.0}, "RPBE-D3 against r²SCAN+rVV10": {"on_each_member's_sign": {"agree": 3, "disagree": 0}, "on_each_pair's_order": {"agree": 3, "disagree": 0}, "mean_difference": 0.0667, "mean_absolute_difference_as_percent_of_the_mean_size": 12.4, "mean_absolute_difference_in_changes_between_members_as_percent_of_their_mean_size": 29.5}, "HSE06-D3 against r²SCAN+rVV10": {"on_each_member's_sign": {"agree": 3, "disagree": 0}, "on_each_pair's_order": {"agree": 3, "disagree": 0}, "mean_difference": -0.0533, "mean_absolute_difference_as_percent_of_the_mean_size": 9.0, "mean_absolute_difference_in_changes_between_members_as_percent_of_their_mean_size": 1.6}, "ωB97M-V against r²SCAN+rVV10": {"on_each_member's_sign": {"agree": 3, "disagree": 0}, "on_each_pair's_order": {"agree": 3, "disagree": 0}, "mean_difference": -0.0333, "mean_absolute_difference_as_percent_of_the_mean_size": 5.6, "mean_absolute_difference_in_changes_between_members_as_percent_of_their_mean_size": 4.9}}}]}